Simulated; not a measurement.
{"formula": "KNa3TiO4", "space_group": "P-1", "property": "Bader charges", "method": {"name": "r²SCAN, with Bader's analysis of the density", "program": "our DFT code", "known_error": "In our tests on over 100 crystals, our DFT code's and VASP's mean charges of an element differed by 0.01 e in the median, and by about 0.3 e at most, in perchlorates, where our DFT code's match a calculation with all the electrons."}, "notes": ["A Bader charge is not an oxidation state: in a salt it's usually smaller, and in an alloy it also counts how the atoms share the space.", "Our own script averages the atoms' charges, and gives any maximum of the density on a bond between two like atoms of a non-metal or metalloid to those atoms.", "The remaining notes are on the crystal's structure and ground state.", "In a wide-gap oxide of Ti, V, Nb, Ta, Mo or W, the gap in r²SCAN is typically 0 to 15% below the measured edge of absorption, by our tests."], "values": {"mean_charges_e": {"K": 0.84, "Na": 0.86, "Ti": 2.15, "O": -1.39}, "mean_basin_volumes_Å3": {"K": 21.3, "Na": 9.1, "Ti": 8.5, "O": 21.0}}, "structure": {"cell": {"a": 6.384, "b": 8.395, "c": 11.042, "alpha": 82.92, "beta": 76.47, "gamma": 79.51}, "sites": [["K", "2i", 0.0105, 0.1214, 0.1226], ["K", "2i", 0.0466, 0.3729, 0.3589], ["Na", "2i", 0.1857, 0.4421, 0.9007], ["Na", "2i", 0.1925, 0.9493, 0.3938], ["Na", "2i", 0.2047, 0.1708, 0.6419], ["Na", "2i", 0.4381, 0.0409, 0.8772], ["Na", "2i", 0.4588, 0.5707, 0.3759], ["Na", "2i", 0.4939, 0.3297, 0.1064], ["Ti", "2i", 0.1584, 0.7163, 0.147], ["Ti", "2i", 0.4168, 0.7842, 0.6404], ["O", "2i", 0.1216, 0.195, 0.8599], ["O", "2i", 0.1692, 0.7106, 0.311], ["O", "2i", 0.1732, 0.9168, 0.6052], ["O", "2i", 0.1999, 0.5146, 0.0904], ["O", "2i", 0.3138, 0.6222, 0.7511], ["O", "2i", 0.335, 0.8467, 0.0419], ["O", "2i", 0.4032, 0.3182, 0.4908], ["O", "2i", 0.4212, 0.1224, 0.2797]], "relaxed_in": "r²SCAN", "starting_structure": "a guess, made by putting other elements into another crystal's structure, and relaxing or resizing it with learned potentials"}, "ground_state": {"method": "r²SCAN", "program": "our DFT code", "energy_above_hull_meV_per_atom": 5, "magnetic_order": "none"}, "run_times": {"this_property": ["Our DFT code, r²SCAN single point with Bader charges (36 atoms, 72 k-points): 46 s on 16 vCPUs (Intel Xeon)."]}}